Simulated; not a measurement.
{"material": "Cmcm ZrSi₂(010) on F-43m CdTe(110)", "family": "metals on semiconductors and insulators", "design": {"substrate": "CdTe", "film": "ZrSi2", "fit": 1}, "method": "One abrupt interface between two stoichiometric slabs in vacuum, at 0 K, with the film strained to the substrate. Indices are on the axes of each space group's standard setting. Each crystal was relaxed beforehand in r²SCAN+rVV10 in VASP. The learned potential PET-MAD ranked its faces and endings, and with D3 chose the arrangement, and but for magnetic metals and some other magnets set the film's thinning and inner displacements and each slab's far face, which DFT holds as they are. r²SCAN+rVV10 in our DFT code (PAW, 480 eV, dipole correction) relaxed up to 6 Å on each side of the interface, and the same atoms of each slab alone, for up to three pairs of endings. The values are those of the pair with the highest work of separation less the cost of its two cuts, which is the potential's less what the bare slabs gain in DFT. Band edges are those of the unstrained bulk crystals in HSE06, plus any spin–orbit shift from r²SCAN in VASP, lined up by the atoms' potentials in each slab's middle, and followed to the interface along any field there.", "check_against_measurements": {"summary": "The barriers were compared with published measurements on 249 pairs, whatever face was measured and with a pair's two barriers related by its measured gap, and were 0.45 eV off for electrons and 0.53 for holes (root mean square), with the largest misses on wide gaps. Their differences between two substrates under one metal beat predicting none, though for electrons only narrowly without the gaps of over 5 eV, but those between two metals on one substrate didn't: they were 0.44 eV off against 0.38, though 70% of those measured at 0.2 eV or more had the right sign. The works were compared with those of 62 pairs, mostly from liquid drops on ceramics or glass and then raised by 28% (the median by which the solid metals' calculated surface energies exceed their liquids' measured surface tensions), and were 0.76 J/m² too high on average, most of all on nitrides, SiC and diamond, and their differences were worse than predicting none (1.04 against 0.54 J/m²). The dipole is unchecked. Where two metals' barriers were calculated to differ by 0.65 eV or more, the measured difference was typically a third of that, so a ranking of metals is the calculation's, and may not hold in real contacts. The 25 electron barriers that were calculated at 0.6 eV or less, with 1.5 eV or more for holes, were 0.5 eV too low on average. About a fifth of the library was added after this comparison: most of its magnets, ordered alloys and semimetals, every crystal of over 24 atoms, and those with Pr, Nd or a noble gas. Eleven electron barriers with those metals, seven of them Cr's, were then 0.77 eV off, or 0.43 without Cr on BN, which was 2.2 eV too low. Three more were stopped unfinished.", "properties": {"electron barrier": {"bar": "missed, with an error in a change of substrate of 0.63 eV, against a bar of 0.40 and 1.31 for predicting no change", "least_change_taken_as_resolved": "0.65 eV"}, "hole barrier": {"bar": "missed, with an error in a change of substrate of 0.80 eV, against a bar of 0.40 and 1.71 for predicting no change", "least_change_taken_as_resolved": "0.8 eV"}}, "failed": {"a barrier's change between two metals on one substrate": "an error of 0.44 eV, against a bar of 0.40 and 0.38 for predicting no change", "work of separation": "an error in a change of 1.04 J/m², against a bar of 0.45 and 0.54 for predicting no change"}}, "known_limit": "Against measurements of liquid metals on crystals with a gap, this method's works of separation did worse than predicting no change. They are those of ideal, clean faces, and can be many times the measured ones, above all on diamond, SiC and nitrides. Our DFT code often warns that a k-mesh, which is shifted off Γ, lacks the crystal's symmetry. For 107 bulk crystals with that warning, the HSE06 gaps were within 0.1 eV of VASP's. Its effect on the slabs is untested.", "warnings": ["Nothing tests how far the two crystals would react in time, or whether this interface could be grown. Other faces, endings or oxygen contents can give very different values."], "caution": "Some of these results are doubtful; see the notes after them.", "substrate": {"formula": "CdTe", "space_group": "F-43m", "lattice_lengths_A": [6.527, 6.527, 6.527], "face": "(110)", "cells_in_the_ending": 1, "outer_planes_before_relaxing": "CdTe, CdTe at 2.3 Å", "on_the_relaxed_bare_face": "each element's outermost atom lies at a depth of 0.0 Å for Te and 0.8 Å for Cd", "hse06_gap_eV": 1.29, "r2scan_rvv10_gap_without_spin_orbit_coupling_eV": 1.17, "spin_orbit_coupling_included": true, "bare_ionisation_energy_eV": 5.45, "bare_electron_affinity_eV": 4.15}, "film": {"formula": "ZrSi2", "space_group": "Cmcm", "lattice_lengths_A": [3.682, 14.811, 3.664], "face": "(010)", "cells_in_the_ending": 1, "outer_planes_before_relaxing": "Zr, Si at 0.8 Å, Si at 2.3 Å", "on_the_relaxed_bare_face": "each element's outermost atom lies at a depth of 0.0 Å for Zr and 0.3 Å for Si", "note": "The lattice lengths are the unstrained crystal's, and the bare levels the strained film's.", "bare_work_function_eV": 3.45}, "fit": "9 cells of ZrSi₂(010) on 4 of CdTe(110), with [10-3] along [1-1-1], in 120.5 Å² and 188 atoms; the film is strained by +2.3% and −3.0% in the plane and +0.4% along its normal", "values": {"electron_barrier_eV": 0.2, "hole_barrier_eV": 1.09, "work_of_separation_J_per_m2": 1.4, "shortest_distance_across_A": 2.82, "interface_dipole_eV": -0.91}, "standard_errors": {"electron_barrier_eV": 0.2, "hole_barrier_eV": 0.2, "interface_dipole_eV": 0.2}, "definitions": {"electron_barrier_eV": "The substrate's conduction edge less the Fermi level.", "hole_barrier_eV": "The Fermi level less the substrate's valence edge.", "work_of_separation_J_per_m2": "The energy to part the interface into two relaxed slabs, with the film still strained.", "shortest_distance_across_A": "The shortest distance between an atom of the substrate and one of the film.", "interface_dipole_eV": "How far joining raises the film's levels against the substrate's, from where a common vacuum level puts them.", "standard_errors": "Rough allowances for tied endings, a field in a slab, charge in r²SCAN's bands or a semimetal's gap on the k-mesh. They aren't statistical, and leave out the method's own error."}, "search": ["the learned potential PET-MAD, with D3's dispersion, relaxed 30 placings of 3 pairs of endings, and has a work of separation of 1.35 J/m² for this one", "CdTe ends, before relaxing and in one cell of its face, in CdTe, CdTe at 2.3 Å", "ZrSi₂ ends, before relaxing and in one cell of its face, in Zr, Si at 0.8 Å, Si at 2.3 Å"], "other_endings": ["in the same DFT with ZrSi₂ ending in Si, Zr at 0.8 Å, Si₂ at 2.9 Å, which ranks 0.54 J/m² behind: electron barrier 0.11 eV, hole barrier 1.18 eV, dipole +0.02 eV and work of separation 0.73 J/m², with a bare work function of 4.29 eV for ZrSi₂ and Si–Te nearest across (its joined cell's furthest atom, of Cd, moved 1.79 Å; less sure, for charge in r²SCAN's own bands and a rearranged joined cell)", "in the same DFT with ZrSi₂ ending in Si₂, Zr at 2.1 Å, Si at 2.9 Å, which ranks 0.60 J/m² behind: electron barrier 0.22 eV, hole barrier 1.07 eV, dipole +1.10 eV and work of separation 0.78 J/m², with a bare work function of 5.47 eV for ZrSi₂ and Si–Cd nearest across (its joined cell's furthest atom, of Te, moved 0.57 Å; less sure, for charge in r²SCAN's own bands)"], "bonding": "shortest distance across 2.82 Å (Si–Te, the film's atom first); contacts within 1.17 times their covalent radii and 0.7 Å of both atoms' shortest: Si–Te 0.8 per nm² at 2.82 Å, Si–Cd 0.8 per nm² at 2.90 Å, Zr–Te 8.3 per nm² at 2.91–3.40 Å, Zr–Cd 6.6 per nm² at 2.97–3.31 Å", "structure": {"cell_A": [[9.23, 6.527, 0.0], [-9.23, 6.527, 0.0], [0.0, 0.0, 50.4]], "symbols": "Cd Te Cd Te Cd Te Cd Te Cd Te Cd Te Cd Te Cd Te Cd Te Cd Te Cd Te Cd Te Cd Te Cd Te Cd Te Cd Te Cd Te Cd Te Cd Te Cd Te Cd Te Cd Te Cd Te Cd Te Cd Te Cd Te Cd Te Cd Te Cd Te Cd Te Cd Te Cd Te Cd Te Cd Te Cd Te Cd Te Cd Te Cd Te Cd Te Cd Te Si Si Zr Si Si Zr Si Si Zr Si Si Zr Si Si Zr Si Si Zr Si Si Zr Si Si Zr Si Si Zr Si Si Zr Si Si Zr Si Si Zr Si Si Zr Si Si Zr Si Si Zr Si Si Zr Si Si Zr Si Si Zr Si Si Zr Si Si Zr Si Si Zr Si Si Zr Si Si Zr Si Si Zr Si Si Zr Si Si Zr Si Si Zr Si Si Zr Si Si Zr Si Si Zr Si Si Zr Si Si Zr Si Si Zr Si Si Zr Si Si Zr Si Si Zr", "substrate_atoms": 80, "positions_from_the_learned_potential_A": [[-2.31, 10.26, 8.04], [4.61, 5.04, 7.23], [-4.62, 6.46, 9.65], [-2.31, 8.11, 9.78], [-2.31, 9.79, 12.04], [4.62, 4.9, 12.04], [4.62, 6.53, 14.35], [-2.31, 8.16, 14.35], [-2.31, 9.79, 16.66], [4.62, 4.9, 16.66], [-4.62, 6.53, 18.96], [-2.31, 8.16, 18.96], [-2.31, 9.79, 21.27], [4.62, 4.9, 21.27], [-4.62, 6.53, 23.58], [-2.31, 8.16, 23.58], [-2.33, 9.94, 25.74], [4.54, 4.96, 25.84], [-3.76, 6.82, 28.14], [-2.33, 10.15, 28.68], [2.3, 3.73, 8.04], [-0.0, 5.04, 7.23], [-0.0, 12.99, 9.65], [-6.93, 8.11, 9.78], [2.31, 3.26, 12.04], [0.0, 4.9, 12.04], [0.0, 6.53, 14.35], [2.31, 1.63, 14.35], [2.31, 3.26, 16.66], [0.0, 4.9, 16.66], [0.0, 0.0, 18.96], [2.31, 1.63, 18.96], [2.31, 3.26, 21.27], [0.0, 4.9, 21.27], [0.0, 0.0, 23.58], [2.31, 1.63, 23.58], [2.21, 3.35, 25.81], [-0.14, 4.89, 25.92], [-8.69, 6.17, 28.24], [-6.14, 8.42, 28.11], [2.3, 10.26, 8.04], [-0.0, 11.57, 7.23], [-0.0, 6.46, 9.65], [2.3, 8.11, 9.78], [2.31, 9.79, 12.04], [0.0, 11.42, 12.04], [0.0, 13.05, 14.35], [2.31, 8.16, 14.35], [2.31, 9.79, 16.66], [0.0, 11.42, 16.66], [0.0, 6.53, 18.96], [2.31, 8.16, 18.96], [2.31, 9.79, 21.27], [0.0, 11.42, 21.27], [0.0, 6.53, 23.58], [2.31, 8.16, 23.58], [2.4, 9.77, 25.85], [0.12, 11.39, 25.79], [-0.86, 6.41, 28.2], [1.98, 7.88, 28.01], [-2.31, 3.73, 8.04], [-4.62, 5.04, 7.23], [4.61, 6.46, 9.65], [6.92, 8.11, 9.78], [-2.31, 3.26, 12.04], [-4.62, 4.9, 12.04], [-4.62, 6.53, 14.35], [6.92, 8.16, 14.35], [-2.31, 3.26, 16.66], [-4.62, 4.9, 16.66], [4.62, 6.53, 18.96], [6.92, 8.16, 18.96], [-2.31, 3.26, 21.27], [-4.62, 4.9, 21.27], [4.62, 6.53, 23.58], [-2.31, 1.63, 23.58], [-2.42, 3.19, 25.89], [-4.59, 4.94, 26.05], [4.46, 6.49, 28.19], [-1.87, 1.38, 28.08], [-5.57, 5.98, 43.17], [1.09, 12.16, 43.14], [2.63, 11.06, 40.97], [-7.12, 7.08, 40.25], [4.16, 9.98, 38.67], [-5.58, 5.99, 37.88], [-4.04, 4.9, 35.75], [2.63, 11.06, 35.72], [1.09, 12.16, 33.6], [-5.59, 5.97, 32.75], [2.62, 11.06, 31.08], [-4.03, 4.88, 30.64], [-2.49, 3.81, 43.17], [4.16, 9.98, 43.14], [5.7, 8.89, 40.97], [-4.04, 4.9, 40.25], [7.24, 7.8, 38.67], [-2.51, 3.81, 37.88], [-0.96, 2.73, 35.75], [5.7, 8.89, 35.72], [4.17, 9.96, 33.6], [-2.48, 3.82, 32.71], [5.7, 8.87, 31.16], [-0.99, 2.69, 30.53], [0.58, 1.63, 43.17], [7.24, 7.8, 43.14], [8.78, 6.71, 40.97], [-0.96, 2.72, 40.25], [1.08, 12.15, 38.67], [0.57, 1.64, 37.88], [-7.12, 7.08, 35.75], [8.78, 6.71, 35.72], [7.23, 7.82, 33.61], [0.57, 1.67, 32.74], [8.8, 6.7, 31.22], [-7.1, 7.1, 30.59], [1.61, 9.61, 43.17], [-0.96, 9.26, 43.14], [0.57, 8.16, 40.97], [0.06, 10.7, 40.25], [2.11, 7.08, 38.67], [1.6, 9.62, 37.88], [3.14, 8.53, 35.75], [0.58, 8.16, 35.72], [-0.96, 9.24, 33.61], [1.61, 9.63, 32.74], [0.55, 8.19, 31.19], [3.12, 8.51, 30.56], [4.68, 7.43, 43.17], [2.11, 7.08, 43.14], [3.65, 5.99, 40.97], [3.14, 8.53, 40.25], [5.19, 4.9, 38.67], [4.67, 7.44, 37.88], [6.21, 6.35, 35.75], [3.65, 5.99, 35.72], [2.11, 7.08, 33.6], [4.67, 7.41, 32.7], [3.7, 5.96, 31.05], [6.3, 6.3, 30.52], [-1.47, 11.79, 43.17], [5.19, 4.9, 43.14], [-2.5, 10.34, 40.97], [6.21, 6.35, 40.25], [-0.97, 9.25, 38.67], [-1.48, 11.79, 37.88], [0.06, 10.7, 35.75], [-2.5, 10.34, 35.72], [5.17, 4.9, 33.61], [-1.46, 11.83, 32.89], [-2.51, 10.34, 31.47], [-0.0, 10.71, 30.59], [-0.44, 6.71, 43.17], [-3.02, 6.35, 43.14], [-1.48, 5.26, 40.97], [-1.99, 7.8, 40.25], [0.06, 4.18, 38.67], [-0.45, 6.71, 37.88], [1.09, 5.63, 35.75], [-1.48, 5.26, 35.72], [-3.01, 6.34, 33.61], [-0.46, 6.69, 32.71], [-1.44, 5.24, 31.04], [1.11, 5.71, 30.5], [2.63, 4.53, 43.17], [0.06, 4.18, 43.14], [1.6, 3.09, 40.97], [1.09, 5.62, 40.25], [-6.09, 8.53, 38.67], [2.62, 4.54, 37.88], [4.16, 3.45, 35.75], [1.6, 3.09, 35.72], [0.07, 4.18, 33.6], [2.63, 4.56, 32.68], [1.59, 3.13, 31.1], [4.25, 3.41, 30.46], [-3.52, 8.88, 43.17], [-6.09, 8.53, 43.14], [-4.55, 7.44, 40.97], [4.16, 3.45, 40.25], [-3.02, 6.35, 38.67], [-3.53, 8.89, 37.88], [-1.99, 7.8, 35.75], [-4.55, 7.44, 35.72], [-6.11, 8.54, 33.6], [-3.56, 8.86, 32.88], [-4.54, 7.43, 31.21], [-2.02, 7.82, 30.55]], "relaxed_positions_A": [[-2.31, 10.26, 8.04], [4.61, 5.04, 7.23], [-4.62, 6.46, 9.65], [-2.31, 8.11, 9.78], [-2.31, 9.79, 12.04], [4.62, 4.9, 12.04], [4.62, 6.53, 14.35], [-2.31, 8.16, 14.35], [-2.31, 9.79, 16.66], [4.62, 4.9, 16.66], [-4.62, 6.53, 18.96], [-2.31, 8.16, 18.96], [-2.31, 9.79, 21.27], [4.62, 4.9, 21.27], [-4.62, 6.53, 23.58], [-2.31, 8.16, 23.58], [-2.35, 9.99, 25.74], [4.52, 5.01, 25.85], [-3.75, 6.83, 28.18], [-2.33, 10.13, 28.69], [2.3, 3.73, 8.04], [-0.0, 5.04, 7.23], [-0.0, 12.99, 9.65], [-6.93, 8.11, 9.78], [2.31, 3.26, 12.04], [0.0, 4.9, 12.04], [0.0, 6.53, 14.35], [2.31, 1.63, 14.35], [2.31, 3.26, 16.66], [0.0, 4.9, 16.66], [0.0, 0.0, 18.96], [2.31, 1.63, 18.96], [2.31, 3.26, 21.27], [0.0, 4.9, 21.27], [0.0, 0.0, 23.58], [2.31, 1.63, 23.58], [2.21, 3.35, 25.83], [-0.15, 4.87, 25.88], [-8.67, 6.16, 28.24], [-6.13, 8.44, 28.12], [2.3, 10.26, 8.04], [-0.0, 11.57, 7.23], [-0.0, 6.46, 9.65], [2.3, 8.11, 9.78], [2.31, 9.79, 12.04], [0.0, 11.42, 12.04], [0.0, 13.05, 14.35], [2.31, 8.16, 14.35], [2.31, 9.79, 16.66], [0.0, 11.42, 16.66], [0.0, 6.53, 18.96], [2.31, 8.16, 18.96], [2.31, 9.79, 21.27], [0.0, 11.42, 21.27], [0.0, 6.53, 23.58], [2.31, 8.16, 23.58], [2.43, 9.76, 25.87], [0.13, 11.36, 25.76], [-0.85, 6.44, 28.14], [1.92, 7.87, 28.0], [-2.31, 3.73, 8.04], [-4.62, 5.04, 7.23], [4.61, 6.46, 9.65], [6.92, 8.11, 9.78], [-2.31, 3.26, 12.04], [-4.62, 4.9, 12.04], [-4.62, 6.53, 14.35], [6.92, 8.16, 14.35], [-2.31, 3.26, 16.66], [-4.62, 4.9, 16.66], [4.62, 6.53, 18.96], [6.92, 8.16, 18.96], [-2.31, 3.26, 21.27], [-4.62, 4.9, 21.27], [4.62, 6.53, 23.58], [-2.31, 1.63, 23.58], [-2.42, 3.17, 25.93], [-4.59, 4.94, 26.05], [4.51, 6.65, 28.19], [-1.82, 1.37, 28.08], [-5.57, 5.98, 43.2], [1.09, 12.15, 43.17], [2.63, 11.06, 41.0], [-7.12, 7.07, 40.28], [4.16, 9.97, 38.7], [-5.58, 5.98, 37.91], [-4.04, 4.89, 35.78], [2.63, 11.06, 35.75], [1.09, 12.16, 33.64], [-5.61, 5.93, 32.77], [2.61, 11.05, 31.01], [-4.04, 4.88, 30.71], [-2.49, 3.8, 43.2], [4.17, 9.97, 43.17], [5.7, 8.88, 41.0], [-4.04, 4.89, 40.28], [7.24, 7.79, 38.7], [-2.5, 3.81, 37.91], [-0.96, 2.72, 35.78], [5.7, 8.88, 35.75], [4.2, 9.95, 33.62], [-2.44, 3.87, 32.67], [5.69, 8.87, 31.17], [-0.97, 2.68, 30.57], [0.58, 1.62, 43.2], [7.24, 7.8, 43.17], [8.78, 6.7, 41.0], [-0.96, 2.72, 40.28], [1.09, 12.15, 38.7], [0.57, 1.63, 37.91], [-7.12, 7.07, 35.78], [8.78, 6.71, 35.75], [7.24, 7.83, 33.62], [0.59, 1.67, 32.76], [8.82, 6.68, 31.24], [-7.1, 7.09, 30.6], [1.61, 9.6, 43.2], [-0.96, 9.25, 43.17], [0.58, 8.16, 41.0], [0.06, 10.69, 40.28], [2.11, 7.07, 38.7], [1.6, 9.61, 37.91], [3.14, 8.52, 35.78], [0.58, 8.16, 35.75], [-0.94, 9.22, 33.63], [1.63, 9.65, 32.77], [0.54, 8.18, 31.28], [3.13, 8.49, 30.58], [4.69, 7.43, 43.2], [2.11, 7.07, 43.17], [3.65, 5.98, 41.0], [3.14, 8.52, 40.28], [5.19, 4.89, 38.7], [4.68, 7.43, 37.91], [6.22, 6.34, 35.78], [3.65, 5.98, 35.75], [2.09, 7.07, 33.61], [4.67, 7.4, 32.74], [3.71, 5.94, 31.07], [6.29, 6.29, 30.53], [-1.47, 11.78, 43.2], [5.19, 4.9, 43.17], [-2.5, 10.33, 41.0], [6.22, 6.34, 40.28], [-0.96, 9.25, 38.7], [-1.48, 11.78, 37.91], [0.06, 10.7, 35.78], [-2.5, 10.33, 35.75], [5.18, 4.89, 33.64], [-1.46, 11.83, 32.93], [-2.5, 10.34, 31.5], [-0.01, 10.68, 30.59], [-0.44, 6.7, 43.2], [-3.01, 6.35, 43.17], [-1.47, 5.25, 41.0], [-1.99, 7.79, 40.28], [0.06, 4.17, 38.7], [-0.45, 6.71, 37.91], [1.09, 5.62, 35.78], [-1.47, 5.26, 35.75], [-3.03, 6.35, 33.65], [-0.51, 6.61, 32.66], [-1.44, 5.24, 30.72], [1.13, 5.72, 30.52], [2.64, 4.53, 43.2], [0.06, 4.17, 43.17], [1.6, 3.08, 41.0], [1.09, 5.62, 40.28], [-6.09, 8.52, 38.7], [2.62, 4.53, 37.91], [4.16, 3.44, 35.78], [1.6, 3.08, 35.75], [0.1, 4.17, 33.63], [2.63, 4.54, 32.72], [1.59, 3.14, 31.08], [4.25, 3.41, 30.48], [-3.52, 8.88, 43.2], [-6.09, 8.52, 43.17], [-4.55, 7.43, 41.0], [4.17, 3.44, 40.28], [-3.02, 6.34, 38.7], [-3.53, 8.88, 37.91], [-1.99, 7.79, 35.78], [-4.55, 7.43, 35.75], [-6.1, 8.52, 33.62], [-3.56, 8.85, 32.92], [-4.53, 7.42, 31.25], [-2.02, 7.82, 30.57]], "largest_force_eV_per_A": 0.049}, "notes_on_the_results": {"warnings": ["The Fermi level has reached r²SCAN's own conduction band, whose carriers hold it back, so the barriers are less sure. The edges are read just behind the relaxed atoms.", "The joined cell has rearranged, moving an atom of Te in CdTe by 2.0 Å, and another search could end elsewhere."]}, "run_times": ["structure search with the learned potential PET-MAD and D3 (188 atoms): 338 s on 16 vCPUs (AMD EPYC).", "r²SCAN+rVV10 potentials and edges of a bulk crystal in our DFT code (2 atoms): 4 s on 16 vCPUs (AMD EPYC).", "HSE06 band edges of a bulk crystal in our DFT code (2 atoms): 9 s on 16 vCPUs (AMD EPYC).", "r²SCAN+rVV10 relaxation of a slab in our DFT code, 7 runs (80 to 188 atoms): 75 to 1,880 s each on 16 vCPUs (AMD EPYC, Intel Xeon).", "r²SCAN+rVV10 single point of a slab in our DFT code, 3 runs (188 atoms): 537 to 750 s each on 60 vCPUs (AMD EPYC, Intel Xeon).", "r²SCAN+rVV10 single point of a slab in our DFT code, 4 runs (80 to 108 atoms): 103 to 178 s each on 16 vCPUs (AMD EPYC, Intel Xeon)."]}